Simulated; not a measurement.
{"formula": "Ta3S5", "space_group": "P1", "property": "Bader charges", "method": {"name": "r²SCAN, with Bader's analysis of the density", "program": "our DFT code", "known_error": "In our tests on over 100 crystals, our DFT code's and VASP's mean charges of an element differed by 0.01 e in the median, and by about 0.3 e at most, in perchlorates, where our DFT code's match a calculation with all the electrons."}, "notes": ["Sites are numbered by element in the order of the structure's list, and are given only where an element's atoms differ by 0.05 e or more.", "A Bader charge is not an oxidation state: in a salt it's usually smaller, and in an alloy it also counts how the atoms share the space.", "Our own script averages the atoms' charges, and gives any maximum of the density on a bond between two like atoms of a non-metal or metalloid to those atoms.", "Electrons between the atoms, as in an electride, count as an atom's unless the density has a maximum there.", "The values leave out spin–orbit coupling."], "caution": "The crystal's structure or ground state is in some doubt; see the notes after the results.", "values": {"mean_charges_e": {"Ta": 1.71, "S": -1.03}, "charges_of_unlike_sites_e": {"Ta1": 1.68, "Ta2": 1.96, "Ta3": 1.67, "Ta4": 1.63, "Ta5": 1.7, "Ta6": 1.63, "S1": -1.1, "S2": -1.05, "S3": -0.96, "S4": -1.05, "S5": -1.12, "S6": -0.94, "S7": -0.95, "S8": -1.07, "S9": -1.09, "S10": -0.94}, "mean_basin_volumes_Å3": {"Ta": 13.0, "S": 21.2}}, "structure": {"cell": {"a": 5.796, "b": 7.132, "c": 7.892, "alpha": 108.35, "beta": 97.2, "gamma": 105.59}, "sites": [["Ta", "1a", 0, 0, 0], ["Ta", "1a", 0.0738, 0.3142, 0.7801], ["Ta", "1a", 0.1975, 0.3949, 0.3997], ["Ta", "1a", 0.4051, 0.7927, 0.7963], ["Ta", "1a", 0.5999, 0.1948, 0.1924], ["Ta", "1a", 0.8027, 0.5905, 0.5953], ["S", "1a", 0.0356, 0.6508, 0.9099], ["S", "1a", 0.1033, 0.9507, 0.6906], ["S", "1a", 0.2348, 0.0425, 0.2973], ["S", "1a", 0.3031, 0.3566, 0.093], ["S", "1a", 0.4509, 0.4371, 0.7017], ["S", "1a", 0.5007, 0.7469, 0.4939], ["S", "1a", 0.6342, 0.8428, 0.0991], ["S", "1a", 0.7022, 0.1538, 0.8893], ["S", "1a", 0.8193, 0.2231, 0.4875], ["S", "1a", 0.903, 0.5516, 0.2956]], "relaxed_in": "r²SCAN", "starting_structure": "a guess, made by putting other elements into another crystal's structure, and relaxing or resizing it with learned potentials"}, "ground_state": {"method": "r²SCAN", "program": "our DFT code", "energy_above_hull_meV_per_atom": 0, "magnetic_order": "none"}, "notes_on_the_results": {"notes": ["The remaining notes are on the crystal's structure and ground state.", "The ground state's bands, in r²SCAN, touch or overlap only slightly, and that functional can close a real gap."]}, "run_times": {"this_property": ["Our DFT code, r²SCAN single point with Bader charges (16 atoms, 378 k-points): 71 s on 16 vCPUs (Intel Xeon)."]}}